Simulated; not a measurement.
{"what": "One Ne atom of 50 eV hits bare Si(100), with buckled dimers (p(2×2)), along the normal, as an ion from a plasma would", "aimed_at": "point 1 of an evenly scattered sequence", "series": "Other records change one of the energy, the projectile, the angle, the aim and the surface.", "method": "Born–Oppenheimer dynamics on r²SCAN forces from plane-wave PAW DFT in VASP, at a cutoff of 400 eV, with the PAW files Si_GW, H_GW and Ne_GW, the Γ point, Gaussian smearing of 0.08 eV and no dipole correction. Our script moved the atoms by velocity Verlet, with a varying time step. The slab was relaxed in r²SCAN, to forces of 0.04 eV/Å, and starts at rest, with no thermal or zero-point motion. The Ne arrives as a neutral atom with 50 eV far from the surface, and stands for an ion that has been neutralised on its way in. The atoms at the slab's back are on weak springs, with friction and a mass of at least 16 daltons, so that they take up the shock as a deep solid would. Atoms over 6.1 Å to the side of the first contact have a weaker friction, which takes up what would have spread sideways, unless the projectile has touched them or they're off their sites. Spin-polarised states are tried as atoms come loose. They're also tried every 70 steps while a bond is broken. From 98 fs on, up to 32 more trials come every four steps while a recoil of B, C, N, O, S, Se, Mo or W that has been torn from its bonds has no moment, or has come back with a high spin (when a lower one is tried), and up to 20 of them every ten steps while a bond is broken and there's no spin. A torn recoil counts as loose. If a trial's state is lower, and the atom or group that gains the moment is loose, that gets the difference back as motion, having been pulled back by too high a state. Otherwise the difference is lost. Whatever comes clear of the slab is taken out of the cell, and its energy is corrected for the rest of its way by calculating it and the slab apart. The run ends 60 fs after the last atom had 1 eV or was on its way out, or at a limit of time or steps. It goes on for up to 510 fs after the hardest collision while a halogen, or a projectile heavier than He, is driven in and most of the energy is potential, since it may then rebound. If a bond has changed, an atom other than H is over 2 Å from its place, or the slab has gained or lost an atom, it's then relaxed with its back held, which is a sudden quench. Any fall to another spin state that VASP made by itself, between trials, counts in the total's error.", "surface": "The slab was cut from the bulk crystal, with 7 atomic layers and an H-capped back. The lowest 2 layers and their H are held. The p(2×2) buckling stands in for the real face's closely related c(4×2). For this impact it was repeated sideways, to 2 times the area and thickened by 2.7 Å of its crystal. The cell is Si₁₄₄H₃₂, over 236 Å², and 11.9 Å thick. Here only 64 atoms count as its back, and the rest are free.", "known_errors": "This is one trajectory, and no yield or mean. The first collision changes smoothly with the aim and the energy, but what leaves and what damage stays can change wholly with a shift of a few tenths of an Å, as a real surface's vibrations would bring. The surface is undamaged, where one under a plasma is soon disordered. The electrons stay in their ground state, so an ion's neutralisation energy and any heating of the electrons are left out. Along the part of its path that lies no more than 1 Å outside the slab, Lindhard and Scharff's formula puts the projectile's loss to them at 3.4 eV (7% of its energy), which is only a rough guide for so slow an atom. The usual cells' sizes and frictions were tested with the learned potential NEP89 and a ZBL repulsion, on 780 impacts of Ar at 25 to 75 eV on 13 surfaces, against cells of about 800 to 1,500 atoms, which for the amorphous ones were wider but no deeper. The projectile's fate was the same in 97%, and the energy that it kept differed by a mean 0.4% of the impact's. Where either cell lost an atom off its top, both lost as many in about 70%. The counts of broken bonds differed by 28% of their mean. This sort of impact hasn't been checked against measurements.", "depths": "Depths count down from the host's top, which is the highest atom of its own elements in the slab at rest, outside any loose molecule, and are negative above that. Bonds are judged by distance.", "first_atoms_near_the_line_of_flight_in_r²SCAN": [{"atom": "Si", "depth_Å": 0.0, "off_the_line_by_Å": 1.79, "bonded_to": "3 Si", "its_shortest_bond_Å": 2.32}, {"atom": "Si", "depth_Å": 1.43, "off_the_line_by_Å": 0.84, "bonded_to": "4 Si", "its_shortest_bond_Å": 2.33}, {"atom": "Si", "depth_Å": 2.67, "off_the_line_by_Å": 1.49, "bonded_to": "4 Si", "its_shortest_bond_Å": 2.38}, {"atom": "Si", "depth_Å": 4.08, "off_the_line_by_Å": 1.92, "bonded_to": "4 Si", "its_shortest_bond_Å": 2.37}], "outcome_in_r²SCAN": "The Ne is still trapped at the end, and once relaxed lies 3.8 Å beneath the host's top, 2.71 Å from the nearest Si. Nothing leaves within 545 fs. Once relaxed, atoms of the slab that have moved by over 1 Å: 14 Si (the deepest began 5.5 Å beneath the host's top), of which 2 took a like atom's place. The furthest move is 5.91 Å. Bonds between its remaining atoms that are broken: 14 Si–Si. New ones: 22 Si–Si (2.27 to 2.74 Å).", "the_trajectory_in_r²SCAN": {"fs": 545, "steps": 241, "the_projectile's_greatest_depth_Å": 5.26, "its_closest_approaches_Å": {"Si": 1.22}, "falls_to_a_lower_electronic_state": ["0.12 eV at 59 fs"], "greatest_kinetic_energy_of_one_of_the_slab's_atoms_eV": {"Si": {"in_the_trajectory": 9.34, "from_a_head-on_collision_of_two_free_atoms": 48.66}}, "where_the_energy_is_at_the_end_eV": {"the_motion_of_all_that_left": 0.0, "the_motion_of_all_that_stayed": 8.77, "potential_energy": 20.46, "taken_up_by_friction": 20.37, "lost_in_changes_of_electronic_state": 0.12, "lost_by_the_total's_error": 0.28}, "some_steps": {"columns": ["fs", "the projectile's depth, Å", "its kinetic energy, eV", "its nearest atom, Å", "the slab's kinetic energy, eV", "the potential energy, eV"], "rows": [[0.6, -2.77, 49.98, "Si 3.30", 0.0, 0.03], [3.6, -2.12, 49.84, "Si 2.77", 0.0, 0.17], [6.6, -1.47, 49.29, "Si 2.32", 0.0, 0.71], [9.6, -0.82, 47.79, "Si 1.99", 0.03, 2.15], [12.6, -0.17, 44.78, "Si 1.83", 0.16, 5.03], [15.8, 0.47, 38.72, "Si 1.35", 0.85, 10.39], [17.9, 0.84, 32.39, "Si 1.22", 3.04, 14.59], [19.4, 1.08, 30.32, "Si 1.26", 5.82, 13.83], [47.3, 2.66, 15.64, "Si 1.84", 19.84, 14.44], [101.3, 5.21, 0.89, "Si 1.92", 13.75, 34.43], [299.3, 3.4, 0.25, "Si 2.50", 11.19, 28.05], [542.3, 3.46, 0.06, "Si 2.74", 8.67, 20.61]]}}, "the_hardest_collision": {"about": "The step with the greatest force on the projectile, before anything had left. Its potential energy counts from the slab at rest and the projectile far away, and is a single point in each method on r²SCAN's structures. ", "fs": 17.9, "depth_Å": 0.84, "nearest_atom": "Si", "distance_Å": 1.22, "the_projectile's_kinetic_energy_eV": 32.39, "potential_energy_eV": {"r²SCAN": 14.59, "r²SCAN+rVV10": 14.51, "PBEsol": 14.33, "RPBE": 15.32}, "the_methods'_spread": "0.99 eV, which is 2% of the impact's energy"}, "afterwards": {"about": "The slab was relaxed in r²SCAN to forces of 0.04 eV/Å, which can leave a few tenths of an eV of strain. The lasting energy is that of this slab over the untouched slab's and the free projectile's. The other methods' are single points on r²SCAN's structures. One k-point couples the damage to its periodic images, so each method's value includes +1.37 eV, by which a shifted 2×2 mesh changes r²SCAN's on the same structures.", "lasting_energy_eV (negative is downhill)": {"r²SCAN": 9.73, "r²SCAN+rVV10": 9.47, "PBEsol": 7.77, "RPBE": 9.46}, "methods_on_its_sign": "they agree", "starting_places_with_no_like_atom_within_1_Å": "12 Si", "the_projectile's_place": "0.23 -4.25 -3.76", "the_furthest_moves_of_over_1_Å": ["Si from -1.32 2.18 -2.98 to -5.67 5.76 -4.79", "Si from -1.78 -0.08 0.00 to 0.17 0.72 -2.20", "Si from -0.12 0.83 -1.43 to -1.37 2.16 -3.10", "Si from 1.39 -0.53 -2.67 to 1.64 -1.62 -3.85", "Si from 4.16 -6.02 -5.55 to 3.17 -6.65 -4.59", "Si from 2.74 -7.17 -1.44 to 3.33 -8.05 -0.49", "Si from 2.91 -1.90 -1.45 to 2.81 -2.98 -2.32", "Si from -5.40 0.67 -1.45 to -6.29 0.82 -0.50", "Si from -0.88 4.45 -0.01 to -0.72 3.55 -0.83", "Si from 0.05 -1.92 -4.08 to -0.54 -1.31 -3.22"]}, "starting_structure": {"about": "36 atoms at and beneath the first contact, relaxed in r²SCAN. All places are in Cartesian Å, with x and y from the aim, and z from the host's top. The line of flight crosses x = y = 0 at z = 1.99.", "cell": [[10.872, 10.872, 0.0], [-10.872, 10.872, 0.0], [0.0, 0.0, 25.9]], "r²SCAN_gap_on_these_k-points_eV": 0.43, "atoms": ["Si -1.78 -0.08 0.00", "Si -0.88 4.45 -0.01", "Si 4.55 -0.98 -0.01", "Si -4.76 -2.54 -0.70", "Si 0.69 2.89 -0.71", "Si 2.09 -3.95 -0.71", "Si -3.34 1.48 -0.71", "Si -0.12 0.83 -1.43", "Si -2.70 -1.73 -1.43", "Si 2.74 3.70 -1.44", "Si 2.91 -1.90 -1.45", "Si -2.53 3.54 -1.45", "Si 0.04 -4.76 -1.45", "Si -5.40 0.67 -1.45", "Si 5.47 0.67 -1.45", "Si 0.04 6.11 -1.45", "Si -1.33 -3.25 -2.67", "Si 1.39 -0.53 -2.67", "Si 4.11 2.19 -2.68", "Si -1.32 2.18 -2.98", "Si -4.04 -0.53 -2.98", "Si 1.39 4.90 -2.98", "Si 4.11 -3.25 -2.98", "Si 1.39 -5.97 -2.98", "Si 0.05 -1.92 -4.08", "Si 2.73 0.85 -4.08", "Si -2.71 -4.59 -4.08", "Si -2.66 0.81 -4.31", "Si 0.01 3.57 -4.31", "Si 2.77 -4.63 -4.31", "Si -1.27 -0.59 -5.55", "Si 1.41 2.17 -5.55", "Si 1.37 -3.23 -5.55", "Si 4.05 -0.48 -5.55", "Si -4.06 2.20 -5.55", "Si 0.05 0.81 -6.90"]}, "run_times": ["r²SCAN relaxation in VASP (176 atoms): 1,310 s on 32 vCPUs (Intel Xeon).", "single points of a free atom or molecule in VASP, in several spin states (r²SCAN) (1 atoms): 35 s on 16 vCPUs (AMD EPYC).", "a leg of a r²SCAN trajectory in VASP, 8 runs (177 atoms): 6,276 to 8,236 s each on 32 vCPUs (AMD EPYC, Intel Xeon).", "single points in VASP (r²SCAN, r²SCAN+rVV10, PBEsol, RPBE), 3 runs (176 to 177 atoms): 286 to 1,202 s each on 32 vCPUs (AMD EPYC, Intel Xeon).", "single points of a free atom or molecule in VASP, in several spin states (r²SCAN, r²SCAN+rVV10, PBEsol, RPBE) (1 atoms): 72 s on 16 vCPUs (AMD EPYC).", "r²SCAN relaxation in VASP, after an impact (177 atoms): 5,426 s on 32 vCPUs (AMD EPYC).", "single point in VASP (r²SCAN), 2 runs (176 to 177 atoms): 540 to 1,940 s each on 32 vCPUs (AMD EPYC, Intel Xeon).", "r²SCAN single point in VASP, with Bader's charges by critic2 (176 atoms): 283 s on 32 vCPUs (AMD EPYC)."]}